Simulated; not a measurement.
{"material": "R-3c Al₂O₃(01-12) on Pnma YFeO₃(110)", "family": "junctions of semiconductors and insulators", "design": {"substrate": "YFeO3", "film": "Al2O3", "fit": 1}, "method": "One abrupt interface between two stoichiometric slabs in vacuum, at 0 K, with the film strained to the substrate. Indices are on the axes of each space group's standard setting. Each crystal was relaxed beforehand in r²SCAN+rVV10 in VASP. The learned potential PET-MAD ranked its faces and endings, and with D3 chose the arrangement, and but for magnetic metals and some other magnets set the film's thinning and inner displacements and each slab's far face, which DFT holds as they are. r²SCAN+rVV10 in our DFT code (PAW, 480 eV, dipole correction) relaxed up to 6 Å on each side of the interface, and the same atoms of each slab alone, for up to three pairs of endings. The values are those of the pair with the highest work of separation less the cost of its two cuts, which is the potential's less what the bare slabs gain in DFT. Band edges are those of the unstrained bulk crystals in HSE06, plus any spin–orbit shift from r²SCAN in VASP, lined up by the atoms' potentials in each slab's middle, and followed to the interface along any field there.", "check_against_measurements": {"summary": "The valence offsets were compared with published measurements on 103 pairs, whatever face was measured, and the conduction offsets on 40, many of them derived from measured gaps. They were 0.91 and 0.93 eV off (root mean square). Half of the valence offsets were within 0.38 eV, but 19 missed by over 1 eV, and the worst by 3.9 eV. Sorted afterwards, those with a face that is said to be made neutral by a partly filled plane, or with a warning of a field, did no better than predicting no change, and those with a gap of over 6 eV were about 1.2 eV off. The work and the dipole are unchecked. About a fifth of the library was added after this comparison: most of its magnets, ordered alloys and semimetals, every crystal of over 24 atoms, and those with Pr, Nd or a noble gas.", "properties": {"valence offset": {"bar": "missed, with a mean error in a change of 0.92 eV, against a bar of 0.35 and 1.76 for predicting no change", "least_change_taken_as_resolved": "0.95 eV"}, "conduction offset": {"bar": "missed, with a mean error in a change of 0.70 eV, against a bar of 0.35 and 1.42 for predicting no change", "least_change_taken_as_resolved": "0.95 eV"}}}, "known_limit": "Our DFT code often warns that a k-mesh, which is shifted off Γ, lacks the crystal's symmetry. For 107 bulk crystals with that warning, the HSE06 gaps were within 0.1 eV of VASP's. Its effect on the slabs is untested.", "warnings": ["HSE06 can miss a magnet's gap by over 1 eV. It makes those of iron(III)'s and chromium(III)'s oxides too wide, and those of manganese(II)'s compounds too narrow.", "Nothing tests how far the two crystals would react in time, or whether this interface could be grown. Other faces, endings or oxygen contents can give very different values."], "caution": "Some of these results are doubtful; see the notes after them.", "substrate": {"formula": "YFeO3", "space_group": "Pnma", "lattice_lengths_A": [5.588, 7.568, 5.253], "face": "(110)", "cells_in_the_ending": 1, "outer_planes_before_relaxing": "Y, O₂ at 0.4 Å, O at 0.8 Å, Fe₂ at 1.4 Å (the cut goes through a plane of O₄, and leaves it partly filled, with O₂)", "on_the_relaxed_bare_face": "each element's outermost atom lies at a depth of 0.0 Å for Y, 0.1 Å for O and 1.2 Å for Fe", "space_group_note": "The group is that without the spins. The cell was relaxed in a magnetic order of lower symmetry.", "hse06_gap_eV": 3.63, "r2scan_rvv10_gap_without_spin_orbit_coupling_eV": 1.64, "spin_orbit_coupling_included": false, "bare_ionisation_energy_eV": 5.61, "bare_electron_affinity_eV": 1.98}, "film": {"formula": "Al2O3", "space_group": "R-3c", "lattice_lengths_A": [4.749, 4.749, 12.952], "face": "(01-12)", "cells_in_the_ending": 1, "outer_planes_before_relaxing": "O₂, Al₂ at 0.4 Å, O₂ at 1.1 Å, Al₂ at 1.8 Å", "on_the_relaxed_bare_face": "each element's outermost atom lies at a depth of 0.0 Å for O and 0.4 Å for Al", "note": "The lattice lengths are the unstrained crystal's, and the bare levels the strained film's.", "hse06_gap_eV": 8.2, "r2scan_rvv10_gap_without_spin_orbit_coupling_eV": 7.18, "spin_orbit_coupling_included": false, "bare_ionisation_energy_eV": 8.27, "bare_electron_affinity_eV": 0.08}, "fit": "2 cells of Al₂O₃(01-12) on 1 of YFeO₃(110), with [01-1-1] along [001], in 49.4 Å² and 200 atoms; the film is strained by +2.7% and −0.9% in the plane and −0.4% along its normal", "values": {"valence_offset_eV": -1.01, "conduction_offset_eV": 3.55, "work_of_separation_J_per_m2": 2.2, "shortest_distance_across_A": 1.8, "interface_dipole_eV": 1.65, "alignment": "straddling (type I), with the lower conduction edge in YFeO₃ and the higher valence edge in YFeO₃"}, "standard_errors": {"work_of_separation_J_per_m2": 0.03, "valence_offset_eV": 0.25, "conduction_offset_eV": 0.25, "interface_dipole_eV": 0.47, "shortest_distance_across_A": 0.02}, "definitions": {"valence_offset_eV": "The film's valence edge less the substrate's.", "conduction_offset_eV": "The film's conduction edge less the substrate's.", "work_of_separation_J_per_m2": "The energy to part the interface into two relaxed slabs, with the film still strained.", "shortest_distance_across_A": "The shortest distance between an atom of the substrate and one of the film.", "interface_dipole_eV": "How far joining raises the film's levels against the substrate's, from where a common vacuum level puts them.", "standard_errors": "Rough allowances for tied endings, a field in a slab, charge in r²SCAN's bands or a semimetal's gap on the k-mesh. They aren't statistical, and leave out the method's own error."}, "search": ["the learned potential PET-MAD, with D3's dispersion, relaxed 32 placings of 2 pairs of endings, and has a work of separation of 2.28 J/m² for this one", "YFeO₃ ends, before relaxing and in one cell of its face, in Y, O₂ at 0.4 Å, O at 0.8 Å, Fe₂ at 1.4 Å (the cut goes through a plane of O₄, and leaves it partly filled, with O₂)", "Al₂O₃ ends, before relaxing and in one cell of its face, in O₂, Al₂ at 0.4 Å, O₂ at 1.1 Å, Al₂ at 1.8 Å", "the potential has no spin, and was given Ga in place of Fe"], "other_endings": ["in the same DFT with YFeO₃ ending in O₂, YO at 0.6 Å, Fe₂ at 1.3 Å, YO at 2.0 Å (the cut goes through a plane of YO₃, and leaves it partly filled, with O₂), which ranks 0.02 J/m² behind: valence offset −0.52 eV, conduction offset +4.04 eV, dipole +0.71 eV and work of separation 2.14 J/m², with a bare ionisation energy of 7.04 eV for YFeO₃ and Al–O nearest across (its joined cell's furthest atom, of O, moved 0.59 Å)", "another pair of endings ties with the first, in this ranking or in the potential's alone, so its values could have come first"], "bonding": "shortest distance across 1.80 Å (Al–O, the film's atom first); contacts within 1.17 times their covalent radii and 0.7 Å of both atoms' shortest: Al–O 6.1 per nm² at 1.80–1.85 Å, O–Fe 2.0 per nm² at 1.94 Å, O–Y 6.1 per nm² at 2.25–2.88 Å", "magnetism": ["bulk YFeO₃ is antiferromagnetic, with 4.0 µB on Fe, which came lowest from 4 collinear starts in VASP's r²SCAN before it was relaxed, by 82 meV for each magnetic atom; longer and non-collinear orders weren't tried, and the real crystal's may differ", "in our DFT code's spheres, which differ from VASP's, its magnetic atoms nearest the interface have 3.5 to 3.7 µB on Fe, against 3.5 to 3.6 µB on Fe at the bare face; inside the slab they have 3.8 µB on Fe", "YFeO₃'s cells are counted as magnetic ones, and its slab's moments needn't cancel", "YFeO₃'s edges leave out spin–orbit coupling", "with spins started as in the bulk, the joined cell has 0.0 µB, and its parts 0.0"], "moments_of_the_structures_atoms_bohr_magnetons": [-0.01, -0.21, -0.14, -0.21, -3.58, -3.43, 0.04, 0.0, -0.04, -0.04, -0.09, -0.08, -0.01, -0.06, 3.72, 3.75, 0.02, 0.0, 0.01, -0.03, -0.02, -0.03, -0.0, -0.01, -3.75, -3.76, -0.0, 0.0, 0.01, 0.02, -0.01, 0.0, -0.0, 0.02, 3.79, 3.79, 0.01, -0.0, 0.0, -0.01, 0.01, 0.0, 0.0, -0.01, -3.79, -3.79, -0.01, -0.0, 0.0, 0.01, -0.01, 0.0, -0.0, 0.01, 3.79, 3.79, 0.01, 0.0, 0.0, -0.01, 0.01, -0.0, 0.0, -0.01, -3.79, -3.79, -0.0, -0.0, -0.0, 0.01, -0.02, -0.0, -0.0, 0.02, 3.77, 3.77, -0.02, 0.0, 0.03, 0.03, 0.02, -0.0, 0.0, -0.04, -3.69, -3.73, 0.1, 0.0, -0.07, 0.01, 0.03, 0.11, -0.0, 0.07, 3.52, 3.69, 0.12, 0.04, 0.16, 0.0, 0.0, 0.0, -0.0, -0.0, 0.0, 0.0, 0.0, -0.0, -0.0, -0.0, -0.0, -0.0, 0.0, -0.0, -0.0, -0.0, 0.0, -0.0, 0.0, 0.0, -0.0, -0.0, 0.0, 0.0, 0.0, 0.0, 0.0, 0.0, 0.0, 0.0, 0.0, 0.0, 0.0, 0.0, 0.0, 0.0, 0.0, 0.0, 0.0, 0.0, 0.0, 0.0, 0.0, -0.0, 0.0, 0.0, 0.0, 0.0, 0.01, 0.02, 0.0, 0.0, -0.0, 0.0, 0.0, 0.0, 0.0, -0.0, -0.0, -0.0, -0.0, -0.0, -0.0, -0.0, -0.0, -0.0, -0.0, -0.0, 0.0, 0.0, 0.0, -0.0, 0.0, -0.0, 0.0, 0.0, 0.0, 0.0, 0.0, 0.0, 0.0, 0.0, 0.0, -0.0, 0.0, 0.0, 0.0, 0.0, 0.0, 0.0, 0.0, 0.0, -0.0, 0.0, 0.0, 0.0, 0.0, 0.0, 0.0, 0.14], "structure": {"cell_A": [[5.253, 0.0, 0.0], [0.0, 9.408, 0.0], [0.0, 0.0, 53.76]], "symbols": "Y O O O Fe Fe O Y O O O O Y O Fe Fe O Y O O O O Y O Fe Fe O Y O O O O Y O Fe Fe O Y O O O O Y O Fe Fe O Y O O O O Y O Fe Fe O Y O O O O Y O Fe Fe O Y O O O O Y O Fe Fe O Y O O O O Y O Fe Fe O Y O O O O Y O Fe Fe O O O Y O O Al Al O O Al Al O O O O Al Al O O Al Al O O O O Al Al O O Al Al O O O O Al Al O O Al Al O O O O Al Al O O Al Al O O O O Al Al O O Al Al O O O O Al Al O O Al Al O O O O Al Al O O Al Al O O O O Al Al O O Al Al O O O O Al Al O O Al Al O O", "substrate_atoms": 100, "positions_from_the_learned_potential_A": [[5.14, 4.02, 7.21], [0.61, 1.93, 7.2], [2.92, 3.97, 7.31], [4.5, 6.12, 7.65], [2.84, 5.56, 8.37], [0.04, 0.78, 8.45], [0.98, 4.45, 9.01], [2.41, 2.62, 9.1], [2.1, 7.08, 9.14], [4.37, 8.87, 9.34], [1.62, 0.54, 9.46], [4.56, 2.22, 9.54], [5.24, 6.77, 9.63], [3.61, 4.76, 9.95], [5.21, 3.84, 10.6], [2.66, 8.55, 10.33], [1.54, 2.84, 11.16], [0.1, 0.85, 11.35], [0.55, 5.49, 11.48], [3.67, 7.25, 11.55], [1.07, 8.21, 11.59], [3.19, 0.56, 11.74], [2.71, 5.22, 11.94], [4.2, 3.19, 12.13], [2.63, 2.21, 12.71], [0.0, 6.91, 12.71], [1.01, 1.22, 13.33], [2.53, 8.67, 13.51], [2.05, 3.86, 13.65], [4.24, 5.56, 13.82], [1.62, 6.61, 13.84], [4.67, 8.31, 14.0], [5.15, 3.5, 14.14], [3.64, 1.55, 14.33], [0.0, 0.55, 14.95], [2.63, 5.26, 14.95], [1.62, 8.96, 15.58], [0.1, 7.01, 15.76], [0.58, 2.2, 15.9], [3.64, 3.9, 16.07], [1.01, 4.95, 16.09], [3.21, 6.65, 16.25], [2.73, 1.84, 16.39], [4.24, 9.29, 16.58], [2.63, 8.3, 17.2], [0.0, 3.6, 17.2], [1.01, 7.3, 17.82], [2.53, 5.35, 18.01], [2.05, 0.54, 18.15], [4.24, 2.24, 18.31], [1.62, 3.29, 18.33], [4.67, 4.99, 18.5], [5.15, 0.18, 18.64], [3.64, 7.63, 18.82], [0.0, 6.64, 19.45], [2.63, 1.94, 19.45], [1.62, 5.64, 20.07], [0.1, 3.69, 20.26], [0.58, 8.29, 20.4], [3.64, 0.58, 20.56], [1.01, 1.63, 20.58], [3.21, 3.33, 20.75], [2.73, 7.93, 20.89], [4.24, 5.97, 21.07], [2.63, 4.98, 21.7], [0.0, 0.28, 21.7], [1.01, 3.99, 22.32], [2.53, 2.03, 22.5], [2.05, 6.63, 22.65], [4.24, 8.33, 22.81], [1.62, 9.38, 22.83], [4.67, 1.67, 22.99], [5.15, 6.27, 23.14], [3.64, 4.31, 23.32], [5.25, 3.34, 23.9], [2.64, 8.01, 23.93], [1.6, 2.32, 24.5], [0.12, 0.38, 24.7], [0.54, 4.94, 24.99], [3.69, 6.72, 25.03], [1.03, 7.74, 25.12], [3.18, 0.02, 25.16], [2.73, 4.69, 25.4], [4.29, 2.65, 25.47], [2.7, 1.68, 25.96], [0.01, 6.43, 26.31], [1.03, 0.75, 26.8], [2.49, 8.22, 27.0], [2.21, 3.14, 27.03], [4.16, 5.09, 27.26], [1.74, 6.12, 27.24], [4.58, 7.71, 27.55], [0.0, 3.26, 27.43], [3.67, 0.82, 27.62], [5.18, 9.33, 28.14], [2.79, 5.21, 28.55], [1.45, 9.0, 29.14], [4.3, 2.85, 29.29], [1.53, 4.03, 29.25], [2.38, 1.93, 29.07], [3.63, 0.64, 46.56], [1.0, 1.46, 46.56], [2.69, 2.09, 46.16], [0.06, 0.01, 46.16], [1.6, 8.36, 45.65], [4.23, 7.85, 45.65], [3.08, 9.26, 44.89], [0.45, 6.96, 44.89], [2.32, 1.49, 44.43], [4.94, 0.61, 44.43], [0.55, 7.67, 43.16], [3.17, 8.55, 43.16], [5.0, 9.29, 42.78], [2.38, 2.22, 42.78], [3.86, 1.32, 42.08], [1.24, 0.78, 42.08], [0.1, 6.93, 41.38], [2.72, 9.29, 41.38], [4.56, 8.56, 41.02], [1.93, 7.66, 41.02], [2.81, 0.6, 39.68], [0.18, 1.5, 39.68], [2.02, 2.23, 39.32], [4.64, 9.28, 39.32], [0.88, 8.38, 38.62], [3.5, 7.84, 38.62], [2.37, 9.28, 37.92], [4.99, 6.93, 37.92], [1.57, 1.5, 37.56], [4.19, 0.6, 37.56], [5.07, 7.66, 36.22], [2.45, 8.56, 36.22], [4.28, 9.29, 35.86], [1.65, 2.23, 35.86], [3.15, 1.32, 35.19], [0.52, 0.78, 35.18], [4.62, 6.94, 34.45], [2.01, 9.28, 34.46], [3.84, 8.57, 34.09], [1.2, 7.65, 34.08], [2.11, 0.61, 32.8], [4.73, 1.54, 32.79], [1.37, 2.25, 32.42], [3.9, 9.36, 32.37], [0.11, 8.41, 31.66], [2.78, 7.89, 31.62], [1.64, 9.26, 30.96], [4.33, 6.89, 31.1], [0.91, 1.52, 30.76], [3.47, 0.71, 30.66], [3.63, 5.35, 46.56], [1.0, 6.16, 46.56], [2.69, 6.8, 46.16], [0.06, 4.71, 46.16], [1.6, 3.66, 45.65], [4.23, 3.15, 45.65], [3.08, 4.56, 44.89], [0.45, 2.25, 44.89], [2.32, 6.19, 44.43], [4.94, 5.32, 44.43], [0.55, 2.96, 43.16], [3.17, 3.85, 43.16], [5.0, 4.58, 42.78], [2.38, 6.93, 42.78], [3.86, 6.03, 42.08], [1.24, 5.49, 42.08], [0.1, 2.23, 41.38], [2.72, 4.58, 41.38], [4.56, 3.86, 41.02], [1.93, 2.95, 41.02], [2.81, 5.3, 39.68], [0.18, 6.21, 39.68], [2.02, 6.93, 39.32], [4.64, 4.58, 39.32], [0.88, 3.67, 38.62], [3.5, 3.13, 38.62], [2.37, 4.58, 37.92], [4.99, 2.23, 37.92], [1.57, 6.21, 37.56], [4.19, 5.3, 37.56], [5.07, 2.95, 36.22], [2.45, 3.86, 36.22], [4.28, 4.58, 35.86], [1.65, 6.93, 35.86], [3.14, 6.03, 35.18], [0.51, 5.49, 35.16], [4.64, 2.21, 34.47], [2.0, 4.6, 34.46], [3.83, 3.84, 34.14], [1.23, 2.96, 34.11], [2.13, 5.32, 32.75], [4.62, 6.18, 32.79], [1.33, 6.95, 32.35], [3.9, 4.52, 32.46], [0.15, 3.73, 31.73], [2.81, 3.22, 31.62], [1.55, 4.67, 30.94], [4.47, 2.26, 30.97], [0.74, 6.25, 30.73], [3.33, 5.62, 30.3]], "relaxed_positions_A": [[5.14, 4.02, 7.21], [0.61, 1.93, 7.2], [2.92, 3.97, 7.31], [4.5, 6.12, 7.65], [2.84, 5.56, 8.37], [0.04, 0.78, 8.45], [0.98, 4.45, 9.01], [2.41, 2.62, 9.1], [2.1, 7.08, 9.14], [4.37, 8.87, 9.34], [1.62, 0.54, 9.46], [4.56, 2.22, 9.54], [5.24, 6.77, 9.63], [3.61, 4.76, 9.95], [5.21, 3.84, 10.6], [2.66, 8.55, 10.33], [1.54, 2.84, 11.16], [0.1, 0.85, 11.35], [0.55, 5.49, 11.48], [3.67, 7.25, 11.55], [1.07, 8.21, 11.59], [3.19, 0.56, 11.74], [2.71, 5.22, 11.94], [4.2, 3.19, 12.13], [2.63, 2.21, 12.71], [0.0, 6.91, 12.71], [1.01, 1.22, 13.33], [2.53, 8.67, 13.51], [2.05, 3.86, 13.65], [4.24, 5.56, 13.82], [1.62, 6.61, 13.84], [4.67, 8.31, 14.0], [5.15, 3.5, 14.14], [3.64, 1.55, 14.33], [0.0, 0.55, 14.95], [2.63, 5.26, 14.95], [1.62, 8.96, 15.58], [0.1, 7.01, 15.76], [0.58, 2.2, 15.9], [3.64, 3.9, 16.07], [1.01, 4.95, 16.09], [3.21, 6.65, 16.25], [2.73, 1.84, 16.39], [4.24, 9.29, 16.58], [2.63, 8.3, 17.2], [0.0, 3.6, 17.2], [1.01, 7.3, 17.82], [2.53, 5.35, 18.01], [2.05, 0.54, 18.15], [4.24, 2.24, 18.31], [1.62, 3.29, 18.33], [4.67, 4.99, 18.5], [5.15, 0.18, 18.64], [3.64, 7.63, 18.82], [0.0, 6.64, 19.45], [2.63, 1.94, 19.45], [1.62, 5.64, 20.07], [0.1, 3.69, 20.26], [0.58, 8.29, 20.4], [3.64, 0.58, 20.56], [1.01, 1.63, 20.58], [3.21, 3.33, 20.75], [2.73, 7.93, 20.89], [4.24, 5.97, 21.07], [2.63, 4.98, 21.7], [0.0, 0.28, 21.7], [1.01, 3.99, 22.32], [2.53, 2.03, 22.5], [2.05, 6.63, 22.65], [4.24, 8.33, 22.81], [1.62, 9.38, 22.83], [4.67, 1.67, 22.99], [5.15, 6.27, 23.14], [3.64, 4.31, 23.32], [5.26, 3.35, 23.91], [2.64, 8.0, 23.96], [1.62, 2.31, 24.52], [0.12, 0.39, 24.73], [0.58, 4.97, 24.96], [3.71, 6.7, 25.02], [1.03, 7.77, 25.16], [3.21, 0.01, 25.19], [2.74, 4.7, 25.4], [4.31, 2.65, 25.49], [2.72, 1.69, 26.01], [0.03, 6.44, 26.33], [1.0, 0.79, 26.86], [2.46, 8.24, 27.07], [2.23, 3.23, 27.08], [4.19, 5.1, 27.23], [1.75, 6.12, 27.27], [4.59, 7.75, 27.57], [0.01, 3.27, 27.47], [3.62, 0.83, 27.62], [5.13, 9.37, 28.25], [2.79, 5.11, 28.55], [1.5, 8.97, 29.15], [4.26, 2.86, 29.3], [1.46, 3.99, 29.3], [2.35, 1.91, 29.1], [3.63, 0.64, 46.58], [1.0, 1.45, 46.58], [2.69, 2.09, 46.17], [0.06, 0.0, 46.17], [1.6, 8.35, 45.66], [4.23, 7.85, 45.66], [3.08, 9.25, 44.9], [0.45, 6.95, 44.9], [2.32, 1.48, 44.45], [4.94, 0.61, 44.45], [0.55, 7.66, 43.18], [3.17, 8.54, 43.17], [5.0, 9.28, 42.79], [2.38, 2.22, 42.79], [3.86, 1.32, 42.09], [1.24, 0.77, 42.09], [0.1, 6.92, 41.39], [2.72, 9.28, 41.39], [4.56, 8.55, 41.03], [1.93, 7.65, 41.03], [2.81, 0.59, 39.69], [0.18, 1.5, 39.69], [2.02, 2.22, 39.33], [4.64, 9.27, 39.33], [0.88, 8.37, 38.63], [3.5, 7.83, 38.63], [2.36, 9.27, 37.93], [4.99, 6.93, 37.93], [1.57, 1.5, 37.58], [4.19, 0.59, 37.58], [5.07, 7.65, 36.24], [2.45, 8.55, 36.23], [4.28, 9.28, 35.88], [1.65, 2.22, 35.88], [3.15, 1.31, 35.19], [0.52, 0.77, 35.18], [4.62, 6.93, 34.47], [2.01, 9.27, 34.47], [3.84, 8.56, 34.1], [1.2, 7.64, 34.08], [2.11, 0.59, 32.8], [4.73, 1.53, 32.8], [1.35, 2.23, 32.44], [3.91, 9.34, 32.38], [0.11, 8.39, 31.67], [2.79, 7.87, 31.63], [1.65, 9.24, 30.97], [4.32, 6.87, 31.11], [0.89, 1.5, 30.76], [3.48, 0.7, 30.67], [3.63, 5.34, 46.58], [1.0, 6.16, 46.58], [2.69, 6.79, 46.17], [0.06, 4.71, 46.17], [1.6, 3.65, 45.66], [4.23, 3.14, 45.66], [3.08, 4.55, 44.9], [0.45, 2.25, 44.9], [2.32, 6.19, 44.45], [4.94, 5.31, 44.45], [0.55, 2.95, 43.18], [3.17, 3.84, 43.17], [5.0, 4.58, 42.79], [2.38, 6.92, 42.79], [3.86, 6.02, 42.09], [1.24, 5.48, 42.09], [0.1, 2.22, 41.39], [2.72, 4.58, 41.39], [4.56, 3.85, 41.03], [1.93, 2.95, 41.03], [2.81, 5.3, 39.69], [0.18, 6.2, 39.69], [2.02, 6.93, 39.33], [4.64, 4.57, 39.33], [0.88, 3.67, 38.63], [3.5, 3.13, 38.63], [2.36, 4.57, 37.93], [4.99, 2.22, 37.93], [1.57, 6.2, 37.58], [4.19, 5.3, 37.58], [5.07, 2.94, 36.24], [2.45, 3.85, 36.23], [4.28, 4.58, 35.88], [1.65, 6.92, 35.88], [3.14, 6.02, 35.18], [0.51, 5.48, 35.17], [4.63, 2.21, 34.49], [2.0, 4.59, 34.48], [3.82, 3.83, 34.14], [1.23, 2.96, 34.12], [2.11, 5.31, 32.76], [4.63, 6.17, 32.81], [1.32, 6.93, 32.37], [3.88, 4.52, 32.46], [0.13, 3.71, 31.74], [2.79, 3.2, 31.63], [1.54, 4.66, 30.97], [4.45, 2.26, 30.99], [0.73, 6.24, 30.74], [3.33, 5.55, 30.36]], "largest_force_eV_per_A": 0.044}, "notes_on_the_results": {"warnings": ["YFeO₃'s bare levels, and so the dipole, are those of its partly filled plane, and may be far from a real surface's. So may the line-up, where the crystals hardly bond.", "The joined cell has rearranged, moving an atom of O in YFeO₃ by 2.3 Å, and another search could end elsewhere."]}, "run_times": ["structure search with the learned potential PET-MAD and D3 (200 atoms): 447 s on 16 vCPUs (Intel Xeon).", "r²SCAN+rVV10 potentials and edges of a bulk crystal in our DFT code, 2 runs (10 to 20 atoms): 8 to 20 s each on 16 vCPUs (AMD EPYC, Intel Xeon).", "HSE06 band edges of a bulk crystal in our DFT code, 2 runs (10 to 20 atoms): 20 to 21 s each on 16 vCPUs (AMD EPYC, Intel Xeon).", "r²SCAN+rVV10 relaxation of a slab in our DFT code, 5 runs (100 to 200 atoms): 52 to 1,193 s each on 16 vCPUs (AMD EPYC, Intel Xeon).", "r²SCAN+rVV10 single point of a slab in our DFT code, 5 runs (100 to 200 atoms): 32 to 495 s each on 16 vCPUs (AMD EPYC, Intel Xeon)."]}